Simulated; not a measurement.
{"formula": "NaTlGeO4", "space_group": "Pnma", "property": "Bader charges", "method": {"name": "r²SCAN, with Bader's analysis of the density", "program": "our DFT code", "known_error": "In our tests on over 100 crystals, our DFT code's and VASP's mean charges of an element differed by 0.01 e in the median, and by about 0.3 e at most, in perchlorates, where our DFT code's match a calculation with all the electrons."}, "notes": ["A Bader charge is not an oxidation state: in a salt it's usually smaller, and in an alloy it also counts how the atoms share the space.", "Our own script averages the atoms' charges, and gives any maximum of the density on a bond between two like atoms of a non-metal or metalloid to those atoms.", "The values leave out spin–orbit coupling.", "The remaining notes are on the crystal's structure and ground state.", "The gap in r²SCAN is typically 20 to 30% too narrow, by our tests."], "structure": {"cell": {"a": 11.069, "b": 6.517, "c": 5.276}, "sites": [["Na", "4a", 0, 0, 0], ["Tl", "4c", 0.2207, 0.25, 0.4854], ["Ge", "4c", 0.4017, 0.25, 0.9433], ["O", "4c", 0.0488, 0.25, 0.6834], ["O", "4c", 0.3953, 0.25, 0.2714], ["O", "8d", 0.172, 0.5445, 0.2828]], "relaxed_in": "r²SCAN", "starting_structure": "a guess, made by putting other elements into another crystal's structure, and relaxing or resizing it with learned potentials"}, "values": {"mean_charges_e": {"Na": 0.88, "Tl": 1.7, "Ge": 2.4, "O": -1.24}, "mean_basin_volumes_Å3": {"Na": 8.1, "Tl": 16.4, "Ge": 8.2, "O": 15.6}}, "ground_state": {"method": "r²SCAN", "program": "our DFT code", "energy_above_hull_meV_per_atom": 0, "magnetic_order": "none"}, "run_times": {"this_property": ["Our DFT code, r²SCAN single point with Bader charges (28 atoms, 108 k-points): 18 s on 16 vCPUs (Intel Xeon)."]}}